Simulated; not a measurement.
{"material": "amorphous La₄₅Si₃₉Al₁₆ oxide", "family": "silicate, aluminate and oxynitride glasses", "design": {"Al": 16, "Mg": 0, "Sr": 0, "La": 45, "Y": 0, "Sc": 0, "Ta": 0, "Ti": 0, "nitrogen": 0}, "nominal_atomic_percent": {"La": 16.7, "Si": 14.47, "Al": 5.94, "O": 62.89}, "method": "One small cell of this glass, which a learned potential quenched from the melt. r²SCAN in the DFT code relaxed the atoms without spin, in a cell whose volume the potential had set, and HSE06 was run on the result. A gap lies between a cell's highest filled and lowest empty levels at Γ, so tail and defect states count. The formation energy is from the elements' crystals and O₂ and N₂ molecules, with no correction. The quench is many orders of magnitude faster than any real melt's, and the glass has no hydrogen or pores, so a deposited film may be denser or lighter. This composition may crystallise or unmix when it is really melted.", "check_against_measurements": "None of these values has been checked against measurements.", "atoms_in_the_cell": {"Al": 4, "La": 14, "O": 51, "Si": 12}, "shows_crystalline_order": false, "formation_energy_ev_per_atom": -3.374, "r2scan_gap_ev": 4.428, "hse06_gap_ev": 5.629, "relaxation": {"converged": true, "steps": 7, "energy_change_ev": -0.083, "largest_force_left_ev_per_angstrom": 0.043}, "structure_from_the_learned_potential": {"cubic_cell_side_angstrom": 10.615, "positions_angstrom": {"Al": [[10.384, 4.683, 5.978], [5.828, 1.167, 4.694], [6.462, 4.707, 2.501], [3.959, 9.104, 4.515]], "La": [[7.349, 9.262, 3.299], [8.995, 5.935, 0.892], [2.34, 1.857, 5.659], [6.067, 0.648, 7.795], [9.286, 1.628, 5.121], [3.231, 1.651, 10.028], [0.869, 2.598, 2.151], [2.386, 4.969, 8.478], [5.825, 7.028, 6.771], [2.824, 5.656, 4.209], [4.554, 7.434, 0.501], [5.992, 4.234, 9.907], [0.699, 8.909, 9.965], [0.225, 7.968, 6.382]], "O": [[7.719, 0.726, 1.061], [9.795, 2.371, 9.033], [7.389, 7.432, 5.004], [7.512, 9.894, 9.487], [0.407, 5.074, 1.883], [4.398, 3.207, 8.406], [4.986, 4.379, 3.356], [5.954, 4.733, 6.967], [9.421, 10.039, 3.886], [0.967, 0.613, 9.541], [0.961, 0.728, 4.003], [5.09, 2.189, 6.092], [9.176, 3.87, 6.983], [8.753, 7.3, 2.844], [2.876, 9.257, 0.319], [3.458, 0.514, 7.915], [9.068, 8.023, 10.528], [9.646, 6.062, 5.132], [2.981, 9.908, 5.751], [4.732, 8.942, 7.608], [9.323, 2.182, 2.607], [5.48, 9.994, 4.579], [7.243, 2.616, 8.498], [0.424, 3.389, 4.998], [1.013, 5.742, 6.696], [0.187, 0.937, 6.897], [4.348, 5.966, 9.392], [1.151, 6.44, 10.3], [9.489, 8.724, 8.119], [2.66, 3.438, 3.286], [2.024, 8.685, 7.904], [4.475, 3.022, 1.164], [2.88, 6.124, 1.743], [4.122, 7.396, 4.95], [5.487, 0.696, 10.168], [8.452, 4.625, 9.549], [1.653, 2.715, 8.081], [7.158, 7.397, 8.676], [2.011, 3.997, 0.15], [7.214, 3.379, 1.538], [7.724, 5.058, 3.631], [3.454, 4.245, 6.165], [4.459, 1.732, 3.666], [7.273, 0.812, 5.87], [0.867, 9.637, 1.988], [0.936, 8.564, 4.367], [2.54, 0.934, 1.586], [6.367, 5.872, 1.181], [6.206, 9.185, 1.114], [3.407, 9.225, 2.859], [7.078, 1.444, 3.443]], "Si": [[2.514, 9.951, 1.753], [0.461, 1.619, 8.357], [8.265, 8.436, 9.159], [6.662, 10.436, 0.195], [4.812, 3.623, 6.847], [7.811, 1.984, 2.11], [8.382, 6.427, 4.175], [8.666, 3.41, 8.473], [4.179, 3.04, 2.757], [1.667, 5.432, 0.887], [0.396, 9.855, 3.583], [3.265, 9.611, 7.356]]}}, "structure_relaxed_by_dft": {"cubic_cell_side_angstrom": 10.615, "positions_angstrom": {"Al": [[10.388, 4.699, 5.978], [5.827, 1.14, 4.699], [6.453, 4.697, 2.498], [3.944, 9.095, 4.516]], "La": [[7.358, 9.264, 3.301], [8.984, 5.952, 0.893], [2.321, 1.857, 5.697], [6.054, 0.614, 7.802], [9.259, 1.64, 5.133], [3.227, 1.658, 10.022], [0.863, 2.601, 2.136], [2.375, 4.987, 8.466], [5.823, 6.991, 6.807], [2.814, 5.639, 4.177], [4.558, 7.423, 0.444], [5.995, 4.177, 9.909], [0.704, 8.925, 9.961], [0.197, 7.992, 6.359]], "O": [[7.72, 0.709, 1.099], [9.804, 2.403, 9.059], [7.354, 7.42, 4.993], [7.519, 9.922, 9.488], [0.413, 5.069, 1.862], [4.394, 3.19, 8.402], [4.982, 4.356, 3.356], [5.966, 4.701, 6.949], [9.447, 10.018, 3.942], [0.968, 0.639, 9.549], [0.973, 0.74, 4.008], [5.076, 2.169, 6.091], [9.201, 3.863, 6.989], [8.753, 7.308, 2.856], [2.878, 9.274, 0.313], [3.431, 0.495, 7.934], [9.062, 8.049, 10.56], [9.616, 6.073, 5.142], [2.983, 9.919, 5.758], [4.705, 8.919, 7.603], [9.318, 2.226, 2.601], [5.485, 9.964, 4.581], [7.261, 2.609, 8.472], [0.448, 3.421, 4.993], [1.006, 5.773, 6.694], [0.175, 0.96, 6.911], [4.39, 5.987, 9.332], [1.178, 6.463, 10.298], [9.511, 8.741, 8.16], [2.666, 3.412, 3.275], [1.995, 8.694, 7.899], [4.461, 3.03, 1.152], [2.893, 6.104, 1.726], [4.097, 7.373, 4.934], [5.487, 0.699, 10.189], [8.441, 4.636, 9.546], [1.637, 2.73, 8.059], [7.169, 7.432, 8.682], [2.008, 4.003, 0.119], [7.177, 3.348, 1.547], [7.735, 5.055, 3.606], [3.448, 4.241, 6.183], [4.497, 1.708, 3.636], [7.265, 0.775, 5.892], [0.871, 9.655, 1.991], [0.985, 8.568, 4.362], [2.55, 0.955, 1.568], [6.359, 5.852, 1.165], [6.23, 9.168, 1.105], [3.409, 9.251, 2.859], [7.118, 1.43, 3.487]], "Si": [[2.522, 9.97, 1.745], [0.45, 1.638, 8.369], [8.275, 8.459, 9.183], [6.668, 10.438, 0.208], [4.815, 3.603, 6.843], [7.805, 1.976, 2.132], [8.363, 6.429, 4.174], [8.667, 3.42, 8.474], [4.185, 3.014, 2.745], [1.669, 5.434, 0.87], [0.417, 9.862, 3.593], [3.252, 9.602, 7.356]]}}, "run_times": ["a learned potential's quench at 7 K/ps in LAMMPS, 4 melts to a run, 4 runs (399 to 404 atoms): 4,509 to 4,638 s each on 4 vCPUs (AMD EPYC).", "a learned potential's quench of 6 small cells in LAMMPS (78 atoms): 289 s on 4 vCPUs (AMD EPYC).", "r²SCAN relaxation, 6 runs (78 to 81 atoms): 45 to 65 s each on 16 vCPUs (AMD EPYC, Intel Xeon).", "r²SCAN single point, 6 runs (78 to 81 atoms): 6 to 12 s each on 16 vCPUs (AMD EPYC).", "HSE06 single point, 6 runs (78 to 81 atoms): 15 to 79 s each on 16 vCPUs (AMD EPYC, Intel Xeon)."]}